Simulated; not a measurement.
{"property": "nucleation of a metal on a surface: a small cluster, flat against heaped", "metal": "W", "atoms": 6, "substrate": "bare monoclinic ZrO₂(-111)", "series": ["W clusters on bare monoclinic ZrO₂(-111), by the number of atoms", "Clusters of 6 atoms on bare monoclinic ZrO₂(-111), by the metal", "Clusters of 6 W atoms, by the substrate"], "slab": "The slab was cut from the bulk crystal, with 3 trilayers, of which the lowest is held. Its back is bare and relaxed. Its cell has 108 atoms.", "method": "Plane-wave PAW DFT, with a dipole correction, a 2×2 k-mesh and 0.03 eV of Gaussian smearing, from which the energies are extrapolated to none. r²SCAN+rVV10 (cutoff 570 eV) chose the structures. PBEsol (510 eV) and rev-vdW-DF2 (510 eV) relaxed those again wherever they give a value, with no wider search. All are on r²SCAN+rVV10's lattice. HSE06+D3(BJ) (510 eV) gives single points on r²SCAN+rVV10's structures. In the DFT code each final energy had a search for lower electronic states with collinear spins, which doesn't try every magnetic order. There is no spin–orbit, zero-point or thermal term, and no vibrations were calculated. The free atom is in each method's lowest state, which needn't be the real atom's.", "search": "The learned potentials PET-MAD-S v1.6.0 and PET-OMat-S v1.0.0 (with D3) and a third one relaxed 490 random, grown and altered starts, and any that split or came within 4.3 Å of its periodic image was dropped. r²SCAN+rVV10 at 450 eV on a 1×1 k-mesh shifted off Γ began to relax 26 of their low structures, and went on with 7, of which 4 had the full settings. A potential also chose some of the relaxations' steps, but every structure here ends on DFT's own forces (at most 0.06 eV/Å, or 0.08 in the other relaxed methods).", "definitions": "A cluster is heaped if an atom sits on top of others, or stands over 1.2 Å above one and clearly further from the slab, so an upright one counts. Any other is called flat, and can be tilted, puckered or even three-dimensional. Either may be a saddle. One under which a bond of the slab has parted counts apart, as reacted. Reactions, alloying and defects weren't searched for. But for their difference, the energies are of the lower of flat and heaped, and a positive binding is a gain.", "known_errors": "This method missed our own marks against measurements. In r²SCAN+rVV10, dimers' binding on metals had a median error of 47% (0.09 eV; always guessing the measured median gives 34%), too strong in 6 of 14, with the right sign in 10 of 11 changes over 0.1 eV. Lone atoms' binding, nearly all on metals, had a median error of 26% (0.53 eV; always guessing the measured median gives 15%), too strong in 21 of 26, with the right sign in 48 of 62 changes over 0.1 eV. Whether the flat cluster of six is the lower gave the observed wetting in 50 of 59 pairs, and wrongly said 'wets' in 9 and 'does not wet' in 0, while guessing that metals alone are wetted gets 50. No nitride, silica or passivated face was among these. A search of twice the effort from another seed, on 25 random pairs of this sort, ended over 0.1 eV lower for 8 of 129 structures and as much higher for 1 (by at most 1.2 eV, or 11% of that one's binding against free atoms). It found 6 forms that the first hadn't, and missed 3. With a denser mesh (and a metal one layer thicker) or a wider sheet, the binding per atom of 12 clusters of four against free atoms moved by at most 0.09 eV (2%). Heaped less flat moved by at most 0.11 eV (10% of its mean size), but for one case whose new search missed the lowest heap, by 2.0 eV.", "doubts": ["Some of these results are doubtful; see the notes after them."], "energies_eV": {"heaped less flat, for the whole cluster (positive if flat is lower)": {"r²SCAN+rVV10": -1.52, "PBEsol": -1.57, "rev-vdW-DF2": -1.36, "HSE06+D3(BJ)": -1.01}, "binding per atom, against lone adatoms": {"r²SCAN+rVV10": 3.04, "PBEsol": 2.99, "rev-vdW-DF2": 2.99, "HSE06+D3(BJ)": 2.91}, "binding of the last atom, against a lone adatom": {"r²SCAN+rVV10": 3.79, "PBEsol": 3.75, "rev-vdW-DF2": 3.69}, "energy per atom over the bulk metal": {"r²SCAN+rVV10": 2.87, "PBEsol": 2.76, "rev-vdW-DF2": 2.65}, "binding per atom, against free atoms": {"r²SCAN+rVV10": 5.48, "PBEsol": 6.38, "rev-vdW-DF2": 6.09, "HSE06+D3(BJ)": 5.35}, "binding against two clusters, of 4 and 2 atoms": {"r²SCAN+rVV10": 4.5, "PBEsol": 4.75, "rev-vdW-DF2": 4.39, "HSE06+D3(BJ)": 4.19}, "binding against two clusters, of 3 and 3 atoms": {"r²SCAN+rVV10": 4.99, "PBEsol": 4.98, "rev-vdW-DF2": 4.9}}, "agreement_on_the_sign": {"heaped less flat, for the whole cluster (positive if flat is lower)": "all 4 methods agree", "binding per atom, against lone adatoms": "all 4 methods agree"}, "reacted_over_the_lowest_intact_in_r²SCAN+rVV10_eV": -0.12, "structures_in_r²SCAN+rVV10": {"surface_cell_ang": [[11.97, 0.0], [-4.98, 11.11]], "flat": {"shape": "planar", "raised_atoms": 0, "distances_between_neighbours_ang": [2.25, 2.35, 2.41, 2.48, 2.49, 2.55, 2.63, 2.76, 2.79], "each_atom's_nearest_in_the_slab_ang": ["O 2.02", "O 2.00", "O 2.00", "O 2.09", "O 2.16", "O 2.13"], "heights_over_the_clean_slab's_highest_atom_but_H_ang": [1.1, 1.15, 1.8, 1.39, 1.08, 1.55], "largest_move_of_a_slab_atom_but_H_ang": 0.51, "bader_charge_e": 1.23, "atoms'_Hirshfeld_moments_muB": [0.0, 0.0, 0.0, 0.0, 0.0, 0.0], "moment_of_the_cell_muB": 0.0, "highest_filled_and_lowest_empty_level_on_the_mesh_from_the_vacuum_eV": [-4.04, -3.4], "binding_within_the_cluster_lifted_off_and_frozen_eV": 20.79, "binding_of_that_frozen_cluster_to_the_slab_eV": 10.6, "distance_to_its_periodic_image_ang": 8.0, "atoms_from_its_middle_ang": ["W 0.57 -0.36 -0.24", "W -1.96 -1.47 -0.20", "W 2.42 1.01 0.46", "W 0.59 2.42 0.04", "W -1.51 1.12 -0.27", "W -0.12 -2.70 0.21"], "nearest_slab_atoms_ang": ["O 3.45 0.86 -1.25", "O -3.14 -2.78 -1.17", "O 0.94 -0.32 -2.23", "O 0.73 3.86 -1.47", "O 0.03 -3.94 -1.52", "O -2.49 1.90 -2.02", "Zr -1.26 0.05 -2.66", "Zr 1.78 1.77 -2.32", "O -3.34 -0.45 -2.72", "Zr 1.30 -2.40 -2.48", "O -0.78 -1.96 -3.32", "Zr -1.18 3.60 -2.59"]}, "heaped": {"shape": "three-dimensional", "raised_atoms": 2, "distances_between_neighbours_ang": [2.34, 2.42, 2.44, 2.46, 2.47, 2.48, 2.49, 2.61, 2.7, 2.78, 2.94, 2.99], "each_atom's_nearest_in_the_slab_ang": ["O 2.17, O 2.24", "O 2.09", "O 4.28", "O 2.16, O 2.27", "O 2.02", "O 4.27"], "heights_over_the_clean_slab's_highest_atom_but_H_ang": [0.72, 1.45, 2.94, 0.9, 1.16, 3.43], "largest_move_of_a_slab_atom_but_H_ang": 0.41, "bader_charge_e": 1.1, "atoms'_Hirshfeld_moments_muB": [0.3, 0.4, 0.1, 0.1, 0.2, 0.4], "moment_of_the_cell_muB": 2.0, "highest_filled_and_lowest_empty_level_on_the_mesh_from_the_vacuum_eV": [-3.45, -2.98], "binding_within_the_cluster_lifted_off_and_frozen_eV": 23.49, "binding_of_that_frozen_cluster_to_the_slab_eV": 9.41, "distance_to_its_periodic_image_ang": 9.2, "atoms_from_its_middle_ang": ["W -1.16 1.03 -1.05", "W 1.10 1.52 -0.32", "W -0.95 -0.07 1.17", "W -1.33 -1.66 -0.87", "W 1.01 -0.91 -0.60", "W 1.33 0.08 1.66"], "nearest_slab_atoms_ang": ["O 2.04 -1.52 -2.23", "O 1.83 2.71 -1.88", "O -1.78 -3.63 -1.63", "O -1.41 3.09 -1.68", "O -1.47 0.96 -3.26", "O -2.18 -1.48 -2.96", "Zr -0.18 -0.82 -3.20", "Zr -0.05 2.55 -3.25", "Zr -3.45 0.29 -2.90", "Zr 2.99 0.61 -2.57", "Zr -3.50 -3.11 -2.70"]}, "reacted": {"shape": "three-dimensional", "distances_between_neighbours_ang": [2.32, 2.36, 2.44, 2.45, 2.46, 2.51, 2.53, 2.6, 2.78, 2.83, 3.0], "each_atom's_nearest_in_the_slab_ang": ["O 2.07, O 2.18", "Zr 3.45", "O 2.14, O 2.14", "O 2.07", "Zr 4.21", "O 2.04"], "heights_over_the_clean_slab's_highest_atom_but_H_ang": [0.67, 2.08, 0.83, 1.38, 3.01, 1.44], "slab_bonds_parted": {"O–Zr": 1}, "largest_move_of_a_slab_atom_but_H_ang": 1.02, "bader_charge_e": 1.14, "atoms'_Hirshfeld_moments_muB": [0.1, 0.4, 0.2, 0.1, 0.2, 0.3], "moment_of_the_cell_muB": 2.0, "highest_filled_and_lowest_empty_level_on_the_mesh_from_the_vacuum_eV": [-3.53, -3.19], "distance_to_its_periodic_image_ang": 8.2, "atoms_from_its_middle_ang": ["W 0.81 1.29 -0.90", "W 2.04 -0.31 0.51", "W 0.44 -1.68 -0.74", "W -1.43 1.56 -0.19", "W -0.06 0.06 1.44", "W -1.79 -0.92 -0.12"], "nearest_slab_atoms_ang": ["O -2.57 -1.51 -1.91", "O 1.10 3.23 -1.57", "O -2.05 3.11 -1.40", "O 0.09 -1.62 -2.85", "O 0.55 -3.69 -1.47", "O 0.88 1.04 -3.06", "Zr -1.02 0.12 -2.66", "Zr 2.16 -0.81 -2.90", "Zr -1.32 -3.26 -2.45", "Zr 2.27 2.64 -3.19"]}}, "states_in_HSE06+D3(BJ)": {"flat": {"moment_of_the_cell_muB": 0.0, "highest_filled_and_lowest_empty_level_on_the_mesh_from_the_vacuum_eV": [-4.16, -3.1]}, "heaped": {"moment_of_the_cell_muB": 2.0, "highest_filled_and_lowest_empty_level_on_the_mesh_from_the_vacuum_eV": [-3.51, -2.68]}, "clean slab": {"band_edges_from_the_vacuum_on_a_2x2_mesh_through_Gamma_eV": [-7.54, -2.34]}, "D3's_part_of_heaped_less_flat_which_can_jump_with_coordination_eV": 0.7}, "lone_adatom": {"binding_against_the_free_atom_eV": {"r²SCAN+rVV10": 2.45, "PBEsol": 3.39, "rev-vdW-DF2": 3.09, "HSE06+D3(BJ)": 2.44}, "in_r²SCAN+rVV10": {"each_atom's_nearest_in_the_slab_ang": ["O 1.97, O 2.06"], "heights_over_the_clean_slab's_highest_atom_but_H_ang": [0.33], "largest_move_of_a_slab_atom_but_H_ang": 0.71, "bader_charge_e": 0.61, "atoms'_Hirshfeld_moments_muB": [0.0], "moment_of_the_cell_muB": 0.0, "highest_filled_and_lowest_empty_level_on_the_mesh_from_the_vacuum_eV": [-4.03, -2.85]}}, "free_atom's_unpaired_electrons": {"r²SCAN+rVV10": 6.0, "PBEsol": 6.0, "rev-vdW-DF2": 6.0, "HSE06+D3(BJ)": 6.0}, "bulk_metal_cohesive_energy_eV": {"r²SCAN+rVV10": 8.35, "PBEsol": 9.14, "rev-vdW-DF2": 8.73}, "clean_slab_in_r²SCAN+rVV10": {"band_edges_from_the_vacuum_on_a_2x2_mesh_through_Gamma_eV": [-6.85, -2.73]}, "other_runs": "Those of the lone adatom, the clean slab and the other references are in this pair's record of two atoms, and each smaller cluster's in its own.", "notes_on_the_results": {"doubts": ["With 1, 2, 3, 5 and 6 W a reacted structure lies lower in r²SCAN+rVV10, so the intact ones that the energies use are only metastable.", "The program questioned the state or energy of the flat cluster in HSE06+D3(BJ) (dispersion_reference_change)."]}, "run_times": ["relaxations with a learned potential, and not DFT, 5 runs (114 atoms): 2 to 27 s each on one shared H100.", "search for a cluster's structures on the learned potential PET-MAD-S v1.6.0 (114 atoms): 952 s on 8 vCPUs (AMD EPYC).", "search for a cluster's structures on the learned potential PET-OMat-S v1.0.0 (114 atoms): 484 s on 8 vCPUs (Intel Xeon).", "r²SCAN+rVV10 points of a first look at a cluster, in the DFT code, 11 runs (114 atoms): 18 to 45 s each on one H100.", "r²SCAN+rVV10 points of a first look at a cluster (first steps chosen on PET-OMat-S v1.0.0, corrected to them), in the DFT code, 9 runs (114 atoms): 27 to 43 s each on one H100.", "r²SCAN+rVV10 points of a first look at a cluster (first steps chosen on PET-MAD-S v1.6.0, corrected to them), in the DFT code, 6 runs (114 atoms): 29 to 52 s each on one H100.", "r²SCAN+rVV10 points that relax a cluster, in the DFT code, 3 runs (114 atoms): 22 to 27 s each on one H100.", "r²SCAN+rVV10 points that relax a cluster (first steps chosen on PET-OMat-S v1.0.0, corrected to them), in the DFT code (114 atoms): 42 s on one H100.", "r²SCAN+rVV10 points that relax a cluster (first steps chosen on PET-MAD-S v1.6.0, corrected to them), in the DFT code, 3 runs (114 atoms): 28 to 40 s each on one H100.", "r²SCAN+rVV10 points that relax a cluster, with the search for lower states, in the DFT code, 2 runs (114 atoms): 59 s each on one H100.", "r²SCAN+rVV10 points that relax a cluster, with the search for lower states (first steps chosen on PET-MAD-S v1.6.0, corrected to them), in the DFT code, 2 runs (114 atoms): 57 to 80 s each on one H100.", "PBEsol points that relax a cluster, with the search for lower states, in the DFT code, 2 runs (114 atoms): 28 to 58 s each on one H100.", "rev-vdW-DF2 points that relax a cluster, with the search for lower states, in the DFT code, 2 runs (114 atoms): 31 to 84 s each on one H100.", "HSE06+D3(BJ) single point of a cluster on its slab, with the search for lower states, in the DFT code, 2 runs (114 atoms): 115 to 134 s each on one H100.", "r²SCAN+rVV10 single points of a cluster lifted off its slab, with the search for lower states, in the DFT code, 2 runs (6 atoms): 27 to 32 s each on one H100."]}